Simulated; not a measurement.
{"formula": "SnAs2Se4", "space_group": "R-3m", "property": "Bader charges", "method": {"name": "r²SCAN+rVV10, with Bader's analysis of the density", "program": "our DFT code", "known_error": "In our tests on over 100 crystals, our DFT code's and VASP's mean charges of an element differed by 0.01 e in the median, and by about 0.3 e at most, in perchlorates, where our DFT code's match a calculation with all the electrons."}, "notes": ["Sites are numbered by element in the order of the structure's list, and are given only where an element's atoms differ by 0.05 e or more.", "A Bader charge is not an oxidation state: in a salt it's usually smaller, and in an alloy it also counts how the atoms share the space.", "Our own script averages the atoms' charges, and gives any maximum of the density on a bond between two like atoms of a non-metal or metalloid to those atoms.", "The values leave out spin–orbit coupling."], "caution": "The crystal's structure or ground state is in some doubt; see the notes after the results.", "values": {"mean_charges_e": {"Sn": 0.93, "As": 0.6, "Se": -0.53}, "charges_of_unlike_sites_e": {"Se1": -0.36, "Se2": -0.7}, "mean_basin_volumes_Å3": {"Sn": 21.6, "As": 18.3, "Se": 27.4}}, "structure": {"cell": {"a": 3.888, "c": 38.449}, "sites": [["Sn", "3a", 0, 0, 0], ["As", "6c", 0, 0, 0.4272], ["Se", "6c", 0, 0, 0.1298], ["Se", "6c", 0, 0, 0.2848]], "relaxed_in": "r²SCAN+rVV10", "starting_structure": "a guess, made by putting other elements into a structure that a learned potential had relaxed, and scaling its cell"}, "ground_state": {"method": "r²SCAN+rVV10", "program": "our DFT code", "energy_above_hull_meV_per_atom": 80, "magnetic_order": "none"}, "notes_on_the_results": {"notes": ["The remaining notes are on the crystal's structure and ground state.", "In r²SCAN+rVV10, a gap as narrow as this crystal's is often half the real one, or less."]}, "run_times": {"this_property": ["Our DFT code, r²SCAN+rVV10 single point with Bader charges (7 atoms, 256 k-points): 16 s on 4 vCPUs (AMD EPYC)."]}}